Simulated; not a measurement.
{"formula": "K3Gd(BO3)2", "space_group": "Pnnm", "property": "Bader charges", "method": {"name": "r²SCAN, with Bader's analysis of the density", "program": "our DFT code", "known_error": "In our tests on over 100 crystals, our DFT code's and VASP's mean charges of an element differed by 0.01 e in the median, and by about 0.3 e at most, in perchlorates, where our DFT code's match a calculation with all the electrons."}, "notes": ["A Bader charge is not an oxidation state: in a salt it's usually smaller, and in an alloy it also counts how the atoms share the space.", "Our own script averages the atoms' charges, and gives any maximum of the density on a bond between two like atoms of a non-metal or metalloid to those atoms.", "The remaining notes are on the crystal's structure and ground state.", "The gap in r²SCAN is typically 20 to 30% too narrow, by our tests.", "r²SCAN can choose the wrong magnetic order, or give one to a crystal that really has none."], "caution": "The crystal's structure or ground state is in some doubt; see the notes after the results.", "structure": {"cell": {"a": 6.837, "b": 9.46, "c": 5.574}, "sites": [["K", "2a", 0, 0, 0], ["K", "4g", 0.229, 0.3319, 0], ["Gd", "2d", 0, 0.5, 0.5], ["B", "4g", 0.238, 0.6658, 0], ["O", "4g", 0.3038, 0.804, 0], ["O", "8h", 0.2038, 0.5967, 0.2147]], "relaxed_in": "r²SCAN", "starting_structure": "a guess, made by putting other elements into another crystal's structure, and relaxing or resizing it with learned potentials"}, "values": {"mean_charges_e": {"K": 0.85, "Gd": 2.21, "B": 2.39, "O": -1.59}, "mean_basin_volumes_Å3": {"K": 19.5, "Gd": 14.4, "B": 1.8, "O": 17.2}}, "ground_state": {"method": "r²SCAN", "program": "our DFT code", "energy_above_hull_meV_per_atom": 0, "magnetic_order": "ferromagnetic", "kind_of_order_is_decided_in_this_method": false}, "notes_on_the_results": {"notes": ["The remaining notes are on the crystal's structure and ground state.", "The magnetic order is undecided, since the lowest states are too close to rank with confidence."]}, "run_times": {"this_property": ["Our DFT code, r²SCAN single point with Bader charges (24 atoms, 120 k-points, spin-polarised): 58 s on 16 vCPUs (Intel Xeon)."]}}